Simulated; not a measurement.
{"property": "nucleation of a metal on a surface: a small cluster, flat against heaped", "metal": "Pt", "atoms": 3, "substrate": "Al(111)", "series": ["Pt clusters on Al(111), by the number of atoms", "Clusters of 3 atoms on Al(111), by the metal", "Clusters of 3 Pt atoms, by the substrate"], "slab": "The slab was cut from the bulk crystal, and its lowest 32 atoms are held. Its cell has 64 atoms.", "method": "Plane-wave PAW DFT, with a dipole correction, a 3×3 k-mesh and 0.15 eV of Gaussian smearing, from which the energies are extrapolated to none. r²SCAN+rVV10 (cutoff 570 eV) chose the structures. RPBE (420 eV) and PBEsol (420 eV) relaxed those again wherever they give a value, with no wider search. Each of these has its own lattice constant. In the DFT code each final energy had a search for lower electronic states with collinear spins, which doesn't try every magnetic order. There is no spin–orbit, zero-point or thermal term, and no vibrations were calculated. The free atom is in each method's lowest state, which needn't be the real atom's.", "search": "The learned potentials PET-MAD-S v1.6.0 and PET-OMat-S v1.0.0 (with D3) relaxed 220 random, grown and altered starts, and any that split or came within 4.3 Å of its periodic image was dropped. r²SCAN+rVV10 at 450 eV on a 2×2 k-mesh shifted off Γ began to relax 12 of their low structures, and went on with 7, of which 3 had the full settings. A potential also chose some of the relaxations' steps, but every structure here ends on DFT's own forces (at most 0.06 eV/Å, or 0.08 in the other relaxed methods).", "definitions": "A cluster is heaped if an atom sits on top of others, or stands over 1.2 Å above one and clearly further from the slab, so an upright one counts. Any other is called flat, and can be tilted, puckered or even three-dimensional. Either may be a saddle. One under which a bond of the slab has parted counts apart, as reacted. Reactions, alloying and defects weren't searched for. But for their difference, the energies are of the lower of flat and heaped, and a positive binding is a gain.", "known_errors": "This method missed our own marks against measurements. In r²SCAN+rVV10, dimers' binding on metals had a median error of 47% (0.09 eV; always guessing the measured median gives 34%), too strong in 6 of 14, with the right sign in 10 of 11 changes over 0.1 eV. Lone atoms' binding, nearly all on metals, had a median error of 26% (0.53 eV; always guessing the measured median gives 15%), too strong in 21 of 26, with the right sign in 48 of 62 changes over 0.1 eV. Whether the flat cluster of six is the lower gave the observed wetting in 50 of 59 pairs, and wrongly said 'wets' in 9 and 'does not wet' in 0, while guessing that metals alone are wetted gets 50. No nitride, silica or passivated face was among these. A search of twice the effort from another seed, on 25 random pairs of this sort, ended over 0.1 eV lower for 8 of 129 structures and as much higher for 1 (by at most 1.2 eV, or 11% of that one's binding against free atoms). It found 6 forms that the first hadn't, and missed 3. With a denser mesh (and a metal one layer thicker) or a wider sheet, the binding per atom of 12 clusters of four against free atoms moved by at most 0.09 eV (2%). Heaped less flat moved by at most 0.11 eV (10% of its mean size), but for one case whose new search missed the lowest heap, by 2.0 eV.", "doubts": ["Some of these results are doubtful; see the notes after them."], "energies_eV": {"heaped less flat, for the whole cluster (positive if flat is lower)": {"r²SCAN+rVV10": 2.75, "RPBE": 2.41, "PBEsol": 2.82}, "binding per atom, against lone adatoms": {"r²SCAN+rVV10": 0.16, "RPBE": 0.08, "PBEsol": 0.22}, "binding of the last atom, against a lone adatom": {"r²SCAN+rVV10": 0.37, "RPBE": 0.22, "PBEsol": 0.42}, "energy per atom over the bulk metal": {"r²SCAN+rVV10": -0.47, "RPBE": -0.88, "PBEsol": -0.53}, "binding per atom, against free atoms": {"r²SCAN+rVV10": 6.58, "RPBE": 5.71, "PBEsol": 6.94}}, "agreement_on_the_sign": {"heaped less flat, for the whole cluster (positive if flat is lower)": "all 3 methods agree", "binding per atom, against lone adatoms": "all 3 methods agree"}, "structures_in_r²SCAN+rVV10": {"surface_cell_ang": [[11.28, 0.0], [5.64, 9.77]], "flat": {"shape": "a line", "raised_atoms": 0, "distances_between_neighbours_ang": [2.79, 2.8], "each_atom's_nearest_in_the_slab_ang": ["Al 2.33, Al 2.35, Al 2.51, Al 2.61", "Al 2.35, Al 2.36, Al 2.65, Al 2.68", "Al 2.33, Al 2.34, Al 2.52, Al 2.63"], "heights_over_the_clean_slab's_highest_atom_but_H_ang": [1.54, 1.59, 1.48], "largest_move_of_a_slab_atom_but_H_ang": 0.6, "atoms'_Hirshfeld_moments_muB": [0.0, 0.0, 0.0], "moment_of_the_cell_muB": 0.0, "work_function_eV": 4.49, "binding_within_the_cluster_lifted_off_and_frozen_eV": 4.5, "binding_of_that_frozen_cluster_to_the_slab_eV": 15.24, "distance_to_its_periodic_image_ang": 5.7, "atoms_from_its_middle_ang": ["Pt -1.42 2.41 0.00", "Pt 0.00 0.00 0.06", "Pt 1.42 -2.41 -0.06"], "nearest_slab_atoms_ang": ["Al 0.36 2.17 -1.48", "Al -0.44 -2.14 -1.44", "Al 3.16 -2.64 -1.61", "Al -3.22 2.65 -1.48", "Al 1.76 -0.24 -1.49", "Al -1.83 0.26 -1.41", "Al -1.29 4.61 -1.20", "Al 1.25 -4.63 -1.25"]}, "heaped": {"shape": "planar", "raised_atoms": 1, "distances_between_neighbours_ang": [2.51, 2.51, 2.81], "each_atom's_nearest_in_the_slab_ang": ["Al 3.90", "Al 2.35, Al 2.38, Al 2.39", "Al 2.35, Al 2.38, Al 2.41"], "heights_over_the_clean_slab's_highest_atom_but_H_ang": [3.72, 1.65, 1.64], "largest_move_of_a_slab_atom_but_H_ang": 0.18, "atoms'_Hirshfeld_moments_muB": [0.0, 0.0, 0.0], "moment_of_the_cell_muB": 0.0, "work_function_eV": 4.71, "binding_within_the_cluster_lifted_off_and_frozen_eV": 6.85, "binding_of_that_frozen_cluster_to_the_slab_eV": 10.15, "distance_to_its_periodic_image_ang": 8.5, "atoms_from_its_middle_ang": ["Pt 0.07 -0.05 1.39", "Pt 0.65 1.25 -0.69", "Pt -0.73 -1.20 -0.70"], "nearest_slab_atoms_ang": ["Al 0.71 -2.03 -2.36", "Al 2.15 0.49 -2.34", "Al -2.35 -2.00 -2.24", "Al 0.61 3.08 -2.22", "Al -0.95 0.56 -2.33"]}}, "lone_adatom": {"binding_against_the_free_atom_eV": {"r²SCAN+rVV10": 6.42, "RPBE": 5.63, "PBEsol": 6.73}, "in_r²SCAN+rVV10": {"each_atom's_nearest_in_the_slab_ang": ["Al 2.36, Al 2.36, Al 2.36"], "heights_over_the_clean_slab's_highest_atom_but_H_ang": [1.62], "largest_move_of_a_slab_atom_but_H_ang": 0.15, "atoms'_Hirshfeld_moments_muB": [0.0], "moment_of_the_cell_muB": 0.0, "work_function_eV": 4.19}}, "free_atom's_unpaired_electrons": {"r²SCAN+rVV10": 2.0, "RPBE": 2.0, "PBEsol": 2.0}, "bulk_metal_cohesive_energy_eV": {"r²SCAN+rVV10": 6.11, "RPBE": 4.83, "PBEsol": 6.41}, "clean_slab_in_r²SCAN+rVV10": {"work_function_eV": 4.14}, "other_runs": "Those of the lone adatom, the clean slab and the other references are in this pair's record of two atoms, and each smaller cluster's in its own.", "notes_on_the_results": {"doubts": ["The program questioned the state or energy of the free atom in PBEsol (fractionally_occupied_shell)."]}, "run_times": ["search for a cluster's structures on the learned potential PET-MAD-S v1.6.0 (67 atoms): 478 s on 8 vCPUs (AMD EPYC).", "search for a cluster's structures on the learned potential PET-OMat-S v1.0.0 (67 atoms): 384 s on 8 vCPUs (AMD EPYC).", "r²SCAN+rVV10 points of a first look at a cluster (first steps chosen on PET-MAD-S v1.6.0, corrected to them), in the DFT code, 7 runs (67 atoms): 49 to 104 s each on 8 vCPUs (AMD EPYC 9755, Intel Xeon).", "r²SCAN+rVV10 points of a first look at a cluster (first steps chosen on PET-OMat-S v1.0.0, corrected to them), in the DFT code, 5 runs (67 atoms): 47 to 85 s each on 8 vCPUs (AMD EPYC, AMD EPYC 9755, Intel Xeon).", "r²SCAN+rVV10 points that relax a cluster (first steps chosen on PET-OMat-S v1.0.0, corrected to them), in the DFT code, 2 runs (67 atoms): 40 to 157 s each on 8 vCPUs (Intel Xeon).", "r²SCAN+rVV10 points that relax a cluster, with the search for lower states (first steps chosen on PET-MAD-S v1.6.0, corrected to them), in the DFT code, 2 runs (67 atoms): 357 to 460 s each on 16 vCPUs (AMD EPYC 9755, Intel Xeon).", "r²SCAN+rVV10 points that relax a cluster, with the search for lower states (first steps chosen on PET-OMat-S v1.0.0, corrected to them), in the DFT code (67 atoms): 567 s on 16 vCPUs (Intel Xeon).", "RPBE points that relax a cluster, with the search for lower states (first steps chosen on PET-MAD-S v1.6.0, corrected to them), in the DFT code, 2 runs (67 atoms): 100 to 182 s each on 16 vCPUs (Intel Xeon, Intel Xeon 6975P-C).", "PBEsol points that relax a cluster, with the search for lower states (first steps chosen on PET-MAD-S v1.6.0, corrected to them), in the DFT code, 2 runs (67 atoms): 100 to 258 s each on 16 vCPUs (AMD EPYC, Intel Xeon).", "r²SCAN+rVV10 single points of a cluster lifted off its slab, with the search for lower states, in the DFT code, 2 runs (3 atoms): 744 to 1,369 s each on 8 vCPUs (AMD EPYC 9755, Intel Xeon)."]}